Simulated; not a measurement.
{"material": "P6₃/mmc InGaO₃(0001) on I4₁/amd ZrSiO₄(100)", "family": "junctions of semiconductors and insulators", "design": {"substrate": "ZrSiO4", "film": "InGaO3", "fit": 1}, "method": "One abrupt interface between two stoichiometric slabs in vacuum, at 0 K, with the film strained to the substrate. Indices are on the axes of each space group's standard setting. Each crystal was relaxed beforehand in r²SCAN+rVV10 in VASP. The learned potential PET-MAD ranked its faces and endings, and with D3 chose the arrangement, and but for magnetic metals and some other magnets set the film's thinning and inner displacements and each slab's far face, which DFT holds as they are. r²SCAN+rVV10 in our DFT code (PAW, 480 eV, dipole correction) relaxed up to 6 Å on each side of the interface, and the same atoms of each slab alone, for up to three pairs of endings. The values are those of the pair with the highest work of separation less the cost of its two cuts, which is the potential's less what the bare slabs gain in DFT. Band edges are those of the unstrained bulk crystals in HSE06, plus any spin–orbit shift from r²SCAN in VASP, lined up by the atoms' potentials in each slab's middle, and followed to the interface along any field there.", "check_against_measurements": {"summary": "The valence offsets were compared with published measurements on 103 pairs, whatever face was measured, and the conduction offsets on 40, many of them derived from measured gaps. They were 0.91 and 0.93 eV off (root mean square). Half of the valence offsets were within 0.38 eV, but 19 missed by over 1 eV, and the worst by 3.9 eV. Sorted afterwards, those with a face that is said to be made neutral by a partly filled plane, or with a warning of a field, did no better than predicting no change, and those with a gap of over 6 eV were about 1.2 eV off. The work and the dipole are unchecked. About a fifth of the library was added after this comparison: most of its magnets, ordered alloys and semimetals, every crystal of over 24 atoms, and those with Pr, Nd or a noble gas.", "properties": {"valence offset": {"bar": "missed, with a mean error in a change of 0.92 eV, against a bar of 0.35 and 1.76 for predicting no change", "least_change_taken_as_resolved": "0.95 eV"}, "conduction offset": {"bar": "missed, with a mean error in a change of 0.70 eV, against a bar of 0.35 and 1.42 for predicting no change", "least_change_taken_as_resolved": "0.95 eV"}}}, "warnings": ["Nothing tests how far the two crystals would react in time, or whether this interface could be grown. Other faces, endings or oxygen contents can give very different values."], "caution": "Some of these results are doubtful; see the notes after them.", "substrate": {"formula": "ZrSiO4", "space_group": "I4_1/amd", "lattice_lengths_A": [6.605, 6.605, 5.99], "face": "(100)", "cells_in_the_ending": 1, "outer_planes_before_relaxing": "O₂, Zr₂Si₂O₄ at 1.2 Å, O₂ at 2.4 Å", "on_the_relaxed_bare_face": "each element's outermost atom lies at a depth of 0.0 Å for O, 1.1 Å for Si and 1.2 Å for Zr", "hse06_gap_eV": 6.49, "r2scan_rvv10_gap_without_spin_orbit_coupling_eV": 5.27, "spin_orbit_coupling_included": true, "bare_ionisation_energy_eV": 9.0, "bare_electron_affinity_eV": 2.51}, "film": {"formula": "InGaO3", "space_group": "P6_3/mmc", "lattice_lengths_A": [3.322, 3.322, 12.027], "face": "(0001)", "cells_in_the_ending": 2, "outer_planes_before_relaxing": "GaO, O₂ at 2.0 Å", "on_the_relaxed_bare_face": "each element's outermost atom lies at a depth of 0.0 Å for O, 0.7 Å for Ga and 3.5 Å for In", "note": "The lattice lengths are the unstrained crystal's, and the bare levels the strained film's.", "hse06_gap_eV": 3.3, "r2scan_rvv10_gap_without_spin_orbit_coupling_eV": 2.19, "spin_orbit_coupling_included": true, "bare_ionisation_energy_eV": 7.95, "bare_electron_affinity_eV": 4.65}, "fit": "4 cells of InGaO₃(0001) on 1 of ZrSiO₄(100), with [01-10] along [001], in 39.6 Å² and 132 atoms; the film is strained by +4.1% and −0.6% in the plane and −1.5% along its normal", "values": {"valence_offset_eV": -0.34, "conduction_offset_eV": -3.53, "work_of_separation_J_per_m2": 1.36, "shortest_distance_across_A": 1.87, "interface_dipole_eV": -1.4, "alignment": "staggered (type II), with the lower conduction edge in InGaO₃ and the higher valence edge in ZrSiO₄"}, "standard_errors": {}, "definitions": {"valence_offset_eV": "The film's valence edge less the substrate's.", "conduction_offset_eV": "The film's conduction edge less the substrate's.", "work_of_separation_J_per_m2": "The energy to part the interface into two relaxed slabs, with the film still strained.", "shortest_distance_across_A": "The shortest distance between an atom of the substrate and one of the film.", "interface_dipole_eV": "How far joining raises the film's levels against the substrate's, from where a common vacuum level puts them."}, "search": ["the learned potential PET-MAD, with D3's dispersion, relaxed 32 placings, and has a work of separation of 1.32 J/m² for this one", "ZrSiO₄ ends, before relaxing and in one cell of its face, in O₂, Zr₂Si₂O₄ at 1.2 Å, O₂ at 2.4 Å", "InGaO₃(0001) is made neutral by a partly filled outer plane, and ends, before relaxing and in 2 cells of its face, in GaO, O₂ at 2.0 Å"], "other_endings": [], "bonding": "shortest distance across 1.87 Å (Ga–O, the film's atom first); contacts within 1.17 times their covalent radii and 0.7 Å of both atoms' shortest: Ga–O 5.1 per nm² at 1.87 Å, O–Zr 5.1 per nm² at 1.95–2.13 Å", "structure": {"cell_A": [[5.99, 0.0, 0.0], [0.0, 6.605, 0.0], [0.0, 0.0, 51.84]], "symbols": "O O Zr Zr Si Si O O O O O O O O Zr Zr Si Si O O O O O O O O Zr Zr Si Si O O O O O O O O Zr Zr Si Si O O O O O O O O Zr Zr Si Si O O O O O O O O Zr Zr Si Si O O O O O O Ga O O O In In O O Ga O Ga O O O In In O O Ga O Ga O O O In In O O O Ga Ga O O O In In O O Ga O Ga O O O In In O O Ga O Ga O O O In In O O O Ga", "substrate_atoms": 72, "positions_from_the_learned_potential_A": [[4.75, 3.3, 6.7], [5.73, 6.6, 6.69], [1.43, 6.6, 7.91], [3.07, 3.3, 7.91], [5.96, 3.3, 7.75], [4.52, 6.6, 7.75], [1.11, 2.11, 7.74], [3.39, 1.19, 7.74], [1.11, 4.49, 7.74], [3.39, 5.41, 7.74], [5.5, 6.6, 9.1], [4.98, 3.3, 9.1], [1.9, 6.6, 9.95], [2.59, 3.3, 9.95], [4.51, 3.3, 11.16], [5.97, 6.61, 11.16], [2.99, 6.6, 11.17], [1.51, 3.3, 11.17], [4.06, 5.38, 11.17], [0.44, 4.52, 11.17], [4.06, 1.22, 11.17], [0.44, 2.08, 11.17], [2.57, 3.3, 12.39], [1.92, 0.0, 12.39], [4.92, 3.3, 13.25], [5.57, 0.0, 13.25], [1.5, 0.0, 14.47], [2.99, 3.3, 14.47], [0.0, 3.3, 14.47], [4.49, 0.0, 14.47], [1.07, 2.08, 14.47], [3.42, 1.22, 14.47], [1.07, 4.52, 14.47], [3.42, 5.39, 14.47], [5.57, 0.0, 15.69], [4.92, 3.3, 15.69], [1.92, 0.0, 16.56], [2.57, 3.3, 16.56], [4.49, 3.3, 17.77], [0.0, 0.0, 17.77], [2.99, 0.0, 17.77], [1.5, 3.3, 17.77], [4.07, 5.39, 17.77], [0.42, 4.52, 17.77], [4.07, 1.22, 17.77], [0.42, 2.08, 17.77], [2.57, 3.3, 18.99], [1.92, 0.0, 18.99], [4.92, 3.3, 19.86], [5.57, 0.0, 19.86], [1.51, 6.6, 21.14], [3.01, 3.3, 21.08], [0.02, 3.31, 21.05], [4.51, 6.6, 21.09], [1.08, 2.08, 21.07], [3.43, 1.21, 21.12], [1.09, 4.52, 21.05], [3.41, 5.4, 21.11], [5.61, 6.56, 22.27], [4.92, 3.32, 22.24], [1.89, 0.05, 23.39], [2.57, 3.35, 23.14], [4.51, 3.41, 24.3], [5.95, 0.06, 24.44], [3.05, 0.15, 24.52], [1.47, 3.34, 24.34], [4.01, 5.45, 24.38], [0.4, 4.54, 24.28], [4.15, 1.31, 24.23], [0.43, 2.11, 24.35], [2.47, 3.38, 25.61], [2.51, 0.54, 26.0], [1.9, 3.8, 44.43], [1.82, 5.45, 45.15], [5.37, 5.45, 42.53], [2.26, 3.8, 42.65], [4.39, 3.8, 41.59], [1.29, 5.45, 41.47], [0.35, 0.5, 40.48], [3.29, 5.45, 40.56], [0.36, 0.5, 38.58], [4.38, 3.8, 38.58], [3.35, 5.45, 38.58], [1.38, 5.45, 38.58], [0.33, 0.5, 36.64], [3.32, 5.45, 36.64], [4.33, 3.8, 35.62], [1.33, 5.45, 35.62], [5.34, 5.45, 34.6], [2.34, 3.8, 34.6], [5.3, 5.45, 32.66], [4.28, 3.8, 32.66], [2.31, 3.8, 32.66], [1.28, 5.45, 32.66], [5.33, 5.44, 30.78], [2.29, 3.8, 30.68], [4.3, 3.78, 29.89], [1.29, 5.51, 29.74], [0.35, 0.53, 28.79], [3.77, 5.28, 28.49], [4.81, 3.16, 26.38], [5.18, 4.76, 27.28], [1.9, 0.5, 44.43], [1.82, 2.15, 45.15], [5.37, 2.15, 42.53], [2.26, 0.5, 42.65], [4.39, 0.5, 41.59], [1.29, 2.15, 41.47], [0.35, 3.8, 40.48], [3.29, 2.15, 40.56], [0.36, 3.8, 38.58], [4.38, 0.5, 38.58], [3.35, 2.15, 38.58], [1.38, 2.15, 38.58], [0.33, 3.8, 36.64], [3.32, 2.15, 36.64], [4.33, 0.5, 35.62], [1.33, 2.15, 35.62], [5.34, 2.15, 34.6], [2.34, 0.5, 34.6], [5.3, 2.15, 32.66], [4.28, 0.5, 32.66], [2.31, 0.5, 32.66], [1.28, 2.15, 32.66], [5.31, 2.16, 30.72], [2.44, 0.47, 30.68], [4.37, 0.45, 29.63], [1.28, 2.17, 29.62], [0.31, 3.97, 28.63], [3.25, 2.1, 28.57], [5.68, 6.18, 26.31], [3.23, 2.1, 26.74]], "relaxed_positions_A": [[4.75, 3.3, 6.7], [5.73, 6.6, 6.69], [1.43, 6.6, 7.91], [3.07, 3.3, 7.91], [5.96, 3.3, 7.75], [4.52, 6.6, 7.75], [1.11, 2.11, 7.74], [3.39, 1.19, 7.74], [1.11, 4.49, 7.74], [3.39, 5.41, 7.74], [5.5, 6.6, 9.1], [4.98, 3.3, 9.1], [1.9, 6.6, 9.95], [2.59, 3.3, 9.95], [4.51, 3.3, 11.16], [5.97, 6.61, 11.16], [2.99, 6.6, 11.17], [1.51, 3.3, 11.17], [4.06, 5.38, 11.17], [0.44, 4.52, 11.17], [4.06, 1.22, 11.17], [0.44, 2.08, 11.17], [2.57, 3.3, 12.39], [1.92, 0.0, 12.39], [4.92, 3.3, 13.25], [5.57, 0.0, 13.25], [1.5, 0.0, 14.47], [2.99, 3.3, 14.47], [0.0, 3.3, 14.47], [4.49, 0.0, 14.47], [1.07, 2.08, 14.47], [3.42, 1.22, 14.47], [1.07, 4.52, 14.47], [3.42, 5.39, 14.47], [5.57, 0.0, 15.69], [4.92, 3.3, 15.69], [1.92, 0.0, 16.56], [2.57, 3.3, 16.56], [4.49, 3.3, 17.77], [0.0, 0.0, 17.77], [2.99, 0.0, 17.77], [1.5, 3.3, 17.77], [4.07, 5.39, 17.77], [0.42, 4.52, 17.77], [4.07, 1.22, 17.77], [0.42, 2.08, 17.77], [2.57, 3.3, 18.99], [1.92, 0.0, 18.99], [4.92, 3.3, 19.86], [5.57, 0.0, 19.86], [1.51, 6.6, 21.13], [3.01, 3.3, 21.07], [0.02, 3.3, 21.05], [4.51, 6.6, 21.09], [1.09, 2.08, 21.07], [3.43, 1.21, 21.13], [1.1, 4.52, 21.05], [3.41, 5.4, 21.11], [5.61, 6.56, 22.28], [4.93, 3.32, 22.25], [1.89, 0.05, 23.4], [2.58, 3.35, 23.15], [4.51, 3.41, 24.29], [5.95, 0.06, 24.43], [3.06, 0.15, 24.52], [1.48, 3.34, 24.34], [4.02, 5.45, 24.38], [0.4, 4.55, 24.28], [4.15, 1.32, 24.23], [0.44, 2.12, 24.34], [2.46, 3.37, 25.62], [2.53, 0.54, 26.0], [1.92, 3.8, 44.42], [1.83, 5.45, 45.13], [5.38, 5.45, 42.51], [2.28, 3.8, 42.63], [4.4, 3.8, 41.58], [1.31, 5.45, 41.45], [0.36, 0.5, 40.47], [3.3, 5.45, 40.54], [0.37, 0.5, 38.57], [4.39, 3.8, 38.57], [3.37, 5.45, 38.57], [1.4, 5.45, 38.57], [0.34, 0.5, 36.63], [3.34, 5.45, 36.63], [4.34, 3.8, 35.6], [1.35, 5.45, 35.6], [5.35, 5.45, 34.58], [2.36, 3.8, 34.58], [5.32, 5.45, 32.64], [4.29, 3.8, 32.64], [2.32, 3.8, 32.64], [1.3, 5.45, 32.64], [5.35, 5.44, 30.77], [2.31, 3.8, 30.67], [4.31, 3.78, 29.87], [1.31, 5.51, 29.71], [0.36, 0.53, 28.78], [3.77, 5.29, 28.48], [4.82, 3.17, 26.38], [5.18, 4.78, 27.26], [1.92, 0.5, 44.42], [1.83, 2.15, 45.13], [5.38, 2.15, 42.51], [2.28, 0.5, 42.63], [4.4, 0.5, 41.58], [1.31, 2.15, 41.45], [0.36, 3.8, 40.47], [3.3, 2.15, 40.54], [0.37, 3.8, 38.57], [4.39, 0.5, 38.57], [3.37, 2.15, 38.57], [1.4, 2.15, 38.57], [0.34, 3.8, 36.63], [3.34, 2.15, 36.63], [4.34, 0.5, 35.6], [1.35, 2.15, 35.6], [5.35, 2.15, 34.58], [2.36, 0.5, 34.58], [5.32, 2.15, 32.64], [4.29, 0.5, 32.64], [2.32, 0.5, 32.64], [1.3, 2.15, 32.64], [5.33, 2.16, 30.71], [2.45, 0.47, 30.67], [4.39, 0.46, 29.62], [1.3, 2.17, 29.6], [0.31, 3.97, 28.61], [3.27, 2.11, 28.57], [5.68, 6.21, 26.3], [3.26, 2.1, 26.72]], "largest_force_eV_per_A": 0.069}, "notes_on_the_results": {"warnings": ["InGaO₃'s bare levels, and so the dipole, are those of its partly filled plane, and may be far from a real surface's. So may the line-up, where the crystals hardly bond.", "The joined cell has rearranged, moving an atom of Ga in InGaO₃ by 2.0 Å, and another search could end elsewhere.", "The crystals have begun to react or mix, and the values include that. These atoms have lost at least half of their shortest bonds to their own crystal, and are bonded to the other: 1 O of InGaO₃ (from Ga to Zr)."]}, "run_times": ["structure search with the learned potential PET-MAD and D3 (132 atoms): 408 s on 16 vCPUs (AMD EPYC).", "r²SCAN+rVV10 potentials and edges of a bulk crystal in our DFT code, 2 runs (10 to 12 atoms): 5 to 6 s each on 16 vCPUs (AMD EPYC).", "HSE06 band edges of a bulk crystal in our DFT code, 2 runs (10 to 12 atoms): 8 to 9 s each on 16 vCPUs (AMD EPYC).", "r²SCAN+rVV10 relaxation of a slab in our DFT code, 3 runs (60 to 132 atoms): 65 to 909 s each on 16 vCPUs (Intel Xeon).", "r²SCAN+rVV10 single point of a slab in our DFT code, 3 runs (60 to 132 atoms): 57 to 435 s each on 16 vCPUs (Intel Xeon)."]}